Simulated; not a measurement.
{"material": "P6₃/mmc Tl(0001) on R-3m B₆O(0001)", "family": "metals on semiconductors and insulators", "design": {"substrate": "B6O", "film": "Tl", "fit": 1}, "method": "One abrupt interface between two stoichiometric slabs in vacuum, at 0 K, with the film strained to the substrate. Indices are on the axes of each space group's standard setting. Each crystal was relaxed beforehand in r²SCAN+rVV10 in VASP. The learned potential PET-MAD ranked its faces and endings, and with D3 chose the arrangement, and but for magnetic metals and some other magnets set the film's thinning and inner displacements and each slab's far face, which DFT holds as they are. r²SCAN+rVV10 in our DFT code (PAW, 480 eV, dipole correction) relaxed up to 6 Å on each side of the interface, and the same atoms of each slab alone, for up to three pairs of endings. The values are those of the pair with the highest work of separation less the cost of its two cuts, which is the potential's less what the bare slabs gain in DFT. Band edges are those of the unstrained bulk crystals in HSE06, plus any spin–orbit shift from r²SCAN in VASP, lined up by the atoms' potentials in each slab's middle, and followed to the interface along any field there.", "check_against_measurements": {"summary": "The barriers were compared with published measurements on 249 pairs, whatever face was measured and with a pair's two barriers related by its measured gap, and were 0.45 eV off for electrons and 0.53 for holes (root mean square), with the largest misses on wide gaps. Their differences between two substrates under one metal beat predicting none, though for electrons only narrowly without the gaps of over 5 eV, but those between two metals on one substrate didn't: they were 0.44 eV off against 0.38, though 70% of those measured at 0.2 eV or more had the right sign. The works were compared with those of 62 pairs, mostly from liquid drops on ceramics or glass and then raised by 28% (the median by which the solid metals' calculated surface energies exceed their liquids' measured surface tensions), and were 0.76 J/m² too high on average, most of all on nitrides, SiC and diamond, and their differences were worse than predicting none (1.04 against 0.54 J/m²). The dipole is unchecked. Where two metals' barriers were calculated to differ by 0.65 eV or more, the measured difference was typically a third of that, so a ranking of metals is the calculation's, and may not hold in real contacts. The 25 electron barriers that were calculated at 0.6 eV or less, with 1.5 eV or more for holes, were 0.5 eV too low on average. About a fifth of the library was added after this comparison: most of its magnets, ordered alloys and semimetals, every crystal of over 24 atoms, and those with Pr, Nd or a noble gas. Eleven electron barriers with those metals, seven of them Cr's, were then 0.77 eV off, or 0.43 without Cr on BN, which was 2.2 eV too low. Three more were stopped unfinished.", "properties": {"electron barrier": {"bar": "missed, with an error in a change of substrate of 0.63 eV, against a bar of 0.40 and 1.31 for predicting no change", "least_change_taken_as_resolved": "0.65 eV"}, "hole barrier": {"bar": "missed, with an error in a change of substrate of 0.80 eV, against a bar of 0.40 and 1.71 for predicting no change", "least_change_taken_as_resolved": "0.8 eV"}}, "failed": {"a barrier's change between two metals on one substrate": "an error of 0.44 eV, against a bar of 0.40 and 0.38 for predicting no change", "work of separation": "an error in a change of 1.04 J/m², against a bar of 0.45 and 0.54 for predicting no change"}}, "known_limit": "Against measurements of liquid metals on crystals with a gap, this method's works of separation did worse than predicting no change. They are those of ideal, clean faces, and can be many times the measured ones, above all on diamond, SiC and nitrides.", "warnings": ["Nothing tests how far the two crystals would react in time, or whether this interface could be grown. Other faces, endings or oxygen contents can give very different values."], "caution": "Some of these results are doubtful; see the notes after them.", "substrate": {"formula": "B6O", "space_group": "R-3m", "lattice_lengths_A": [5.373, 5.373, 12.259], "face": "(0001)", "cells_in_the_ending": 1, "outer_planes_before_relaxing": "B₃, B₃O at 1.0 Å, B₃O at 1.8 Å, B₃ at 2.8 Å", "on_the_relaxed_bare_face": "each element's outermost atom lies at a depth of 0.0 Å for B and 0.8 Å for O", "hse06_gap_eV": 2.8, "r2scan_rvv10_gap_without_spin_orbit_coupling_eV": 2.11, "spin_orbit_coupling_included": false, "bare_ionisation_energy_eV": 7.45, "bare_electron_affinity_eV": 4.65}, "film": {"formula": "Tl", "space_group": "P6_3/mmc", "lattice_lengths_A": [3.499, 3.499, 5.533], "face": "(0001)", "cells_in_the_ending": 1, "outer_planes_before_relaxing": "Tl, Tl at 2.8 Å", "note": "The lattice lengths are the unstrained crystal's, and the bare levels the strained film's.", "bare_work_function_eV": 3.66}, "fit": "7 cells of Tl(0001) on 3 of B₆O(0001), with [1-540] along [1-100], in 75.0 Å² and 203 atoms; the film is strained by +0.5% and +0.5% in the plane and −0.3% along its normal", "values": {"electron_barrier_eV": 0.57, "hole_barrier_eV": 2.24, "work_of_separation_J_per_m2": 1.84, "shortest_distance_across_A": 2.38, "interface_dipole_eV": -1.56}, "standard_errors": {}, "definitions": {"electron_barrier_eV": "The substrate's conduction edge less the Fermi level.", "hole_barrier_eV": "The Fermi level less the substrate's valence edge.", "work_of_separation_J_per_m2": "The energy to part the interface into two relaxed slabs, with the film still strained.", "shortest_distance_across_A": "The shortest distance between an atom of the substrate and one of the film.", "interface_dipole_eV": "How far joining raises the film's levels against the substrate's, from where a common vacuum level puts them."}, "search": ["the learned potential PET-MAD, with D3's dispersion, relaxed 32 placings, and has a work of separation of 1.83 J/m² for this one", "B₆O ends, before relaxing and in one cell of its face, in B₃, B₃O at 1.0 Å, B₃O at 1.8 Å, B₃ at 2.8 Å", "Tl ends, before relaxing and in one cell of its face, in Tl, Tl at 2.8 Å"], "other_endings": [], "bonding": "shortest distance across 2.38 Å (Tl–B, the film's atom first); contacts within 1.17 times their covalent radii and 0.7 Å of both atoms' shortest: Tl–B 12.0 per nm² at 2.38–2.58 Å", "structure": {"cell_A": [[0.0, 9.306, 0.0], [-8.059, -4.653, 0.0], [0.0, 0.0, 43.2]], "symbols": "B B B O B B B B B B O B B B B B B O B B B B B B O B B B B B B O B B B B B B O B B B B B B O B B B B B B O B B B B B B O B B B B B B O B B B B B B O B B B B B B O B B B B B B O B B B B B B O B B B B B B O B B B B B B O B B B B B B O B B B B B B O B B B B B B O B B B B B B O B B B B B B O B B B B B B O B B B B B B O B B B B B B O B B B Tl Tl Tl Tl Tl Tl Tl Tl Tl Tl Tl Tl Tl Tl Tl Tl Tl Tl Tl Tl Tl Tl Tl Tl Tl Tl Tl Tl Tl Tl Tl Tl Tl Tl Tl", "substrate_atoms": 168, "positions_from_the_learned_potential_A": [[-2.69, 2.49, 7.36], [-3.5, 1.08, 7.36], [-1.87, 1.08, 7.36], [-5.37, 3.1, 8.1], [-5.37, 4.55, 8.31], [-6.63, 2.38, 8.31], [-4.11, 2.38, 8.32], [-2.69, 3.2, 8.97], [-4.12, 0.73, 8.97], [-1.25, 0.73, 8.97], [-5.37, 0.0, 9.26], [-2.69, 0.53, 10.01], [-1.8, 2.06, 10.01], [-3.57, 2.06, 10.01], [-5.37, 4.13, 11.31], [-6.26, 2.59, 11.31], [-4.48, 2.59, 11.31], [-5.37, 0.0, 12.15], [-5.37, 1.47, 12.37], [-3.96, 3.92, 12.37], [-6.78, 3.92, 12.37], [-2.69, 0.08, 13.02], [-1.41, 2.29, 13.02], [-3.96, 2.29, 13.02], [-2.69, 1.55, 13.24], [-5.37, 2.07, 14.08], [-4.48, 3.62, 14.08], [-6.26, 3.62, 14.08], [-5.37, 1.03, 15.4], [-3.58, 4.14, 15.4], [-7.17, 4.14, 15.4], [-2.69, 1.55, 16.23], [-2.69, 3.02, 16.46], [-3.96, 0.82, 16.46], [-1.41, 0.82, 16.46], [-5.37, 1.63, 17.1], [-4.1, 3.84, 17.1], [-6.65, 3.84, 17.1], [-5.37, 3.1, 17.33], [-2.69, 3.63, 18.16], [-4.49, 0.52, 18.16], [-0.89, 0.51, 18.16], [-2.69, 2.58, 19.48], [-3.58, 1.04, 19.48], [-1.81, 1.04, 19.47], [-5.38, 3.1, 20.27], [-5.37, 4.57, 20.51], [-6.65, 2.37, 20.51], [-4.1, 2.37, 20.52], [-2.69, 3.19, 21.19], [-4.1, 0.74, 21.19], [-1.27, 0.74, 21.17], [-5.37, 0.0, 21.43], [-2.68, 0.56, 22.22], [-1.81, 2.06, 22.22], [-3.56, 2.06, 22.24], [-5.37, -2.16, 7.36], [-6.19, -3.57, 7.36], [-4.56, 5.73, 7.36], [-8.06, -1.55, 8.1], [-8.06, -0.1, 8.31], [-1.26, 2.38, 8.31], [-6.8, -2.28, 8.32], [-5.37, -1.45, 8.97], [-6.8, -3.92, 8.97], [-3.94, 5.38, 8.97], [-8.06, -4.65, 9.26], [-5.37, 5.19, 10.01], [-4.49, -2.59, 10.01], [-6.25, -2.59, 10.01], [-8.06, -0.52, 11.31], [-0.89, 2.59, 11.31], [-7.17, -2.06, 11.31], [-8.06, 4.65, 12.15], [-8.06, -3.18, 12.37], [-6.65, -0.74, 12.37], [-1.41, 3.92, 12.37], [-5.37, 4.73, 13.02], [-4.1, 6.94, 13.02], [-6.65, -2.37, 13.02], [-5.37, -3.1, 13.24], [-8.06, -2.58, 14.08], [-7.17, -1.04, 14.08], [-0.89, 3.62, 14.08], [-8.06, -3.63, 15.4], [-6.26, -0.51, 15.4], [-1.8, 4.14, 15.4], [-5.37, -3.1, 16.23], [-5.37, -1.63, 16.46], [-6.65, -3.84, 16.46], [-4.1, 5.47, 16.46], [-8.06, -3.02, 17.1], [-6.78, -0.82, 17.1], [-1.27, 3.84, 17.1], [-8.06, -1.55, 17.33], [-5.37, -1.02, 18.16], [-7.17, -4.14, 18.16], [-3.58, 5.17, 18.16], [-5.37, -2.08, 19.48], [-6.26, 5.69, 19.47], [-4.48, 5.69, 19.47], [-0.0, 3.1, 20.27], [-0.0, 4.57, 20.52], [-1.27, 2.37, 20.51], [-6.78, -2.29, 20.51], [-5.37, -1.47, 21.19], [-6.79, -3.92, 21.17], [-3.96, 5.39, 21.19], [-0.0, -0.0, 21.41], [-5.38, 5.2, 22.22], [-4.5, 6.71, 22.24], [-6.24, -2.6, 22.22], [-8.06, 2.49, 7.36], [-0.82, 5.73, 7.36], [-7.25, 1.08, 7.36], [-2.69, -1.55, 8.1], [-2.69, -0.1, 8.31], [-3.94, -2.27, 8.31], [-1.43, 7.03, 8.32], [-0.0, 7.86, 8.97], [-1.43, 5.38, 8.97], [-6.63, 0.73, 8.97], [-2.69, 4.65, 9.26], [-8.06, 0.53, 10.01], [-7.18, 2.06, 10.01], [-0.88, 6.71, 10.01], [-2.69, -0.52, 11.31], [-3.58, -2.06, 11.31], [-1.8, 7.24, 11.31], [-2.69, 4.65, 12.15], [-2.69, 6.12, 12.37], [-1.27, -0.74, 12.37], [-4.1, -0.74, 12.37], [-8.06, 0.08, 13.02], [-6.78, 2.29, 13.02], [-1.27, 6.94, 13.02], [-8.06, 1.55, 13.24], [-2.69, 6.73, 14.08], [-1.8, -1.04, 14.08], [-3.58, -1.04, 14.08], [-2.69, 5.68, 15.4], [-0.89, -0.51, 15.4], [-4.48, -0.51, 15.4], [-8.06, 1.55, 16.23], [-8.06, 3.02, 16.46], [-1.27, 5.47, 16.46], [-6.78, 0.82, 16.46], [-2.69, 6.28, 17.1], [-1.41, 8.49, 17.1], [-3.96, -0.82, 17.1], [-2.69, -1.55, 17.33], [-0.0, 8.28, 18.16], [-1.8, 5.17, 18.16], [-6.26, 0.51, 18.16], [-0.0, 7.22, 19.47], [-0.89, 5.69, 19.48], [-7.18, 1.04, 19.47], [-2.69, -1.55, 20.27], [-2.69, -0.08, 20.51], [-3.96, 7.02, 20.52], [-1.42, 7.02, 20.51], [-0.0, 7.84, 21.17], [-1.42, 5.39, 21.19], [-6.65, 0.73, 21.18], [-2.69, 4.65, 21.44], [-0.0, 5.19, 22.24], [-7.2, 2.05, 22.22], [-0.87, 6.71, 22.22], [-2.97, 2.75, 35.84], [-1.05, 3.41, 33.05], [-2.97, 2.75, 30.3], [-0.99, 3.41, 27.53], [-2.78, 2.41, 24.89], [-5.27, 0.09, 35.84], [-3.36, 0.75, 33.05], [-5.27, 0.09, 30.3], [-3.3, 0.56, 27.57], [-5.35, -0.01, 24.75], [-1.82, -0.58, 35.84], [-7.96, -4.57, 33.05], [-1.82, -0.58, 30.3], [-8.0, -4.6, 26.1], [-2.56, -1.4, 23.53], [-7.57, -2.57, 35.84], [-5.66, -1.91, 33.05], [-7.57, -2.57, 30.3], [-5.85, -1.91, 27.59], [-7.99, -1.7, 23.51], [-4.12, 6.07, 35.84], [-2.2, 6.73, 33.05], [-4.12, 6.07, 30.3], [-2.27, 6.76, 27.56], [-4.6, 5.88, 24.88], [-0.67, 5.41, 35.84], [-6.81, 1.42, 33.05], [-0.67, 5.41, 30.3], [-6.68, 1.59, 27.55], [-0.62, 5.75, 24.9], [-6.42, 3.41, 35.84], [-4.51, 4.08, 33.05], [-6.42, 3.41, 30.3], [-4.48, 4.02, 27.59], [-5.55, 3.12, 23.51]], "relaxed_positions_A": [[-2.69, 2.49, 7.36], [-3.5, 1.08, 7.36], [-1.87, 1.08, 7.36], [-5.37, 3.1, 8.1], [-5.37, 4.55, 8.31], [-6.63, 2.38, 8.31], [-4.11, 2.38, 8.32], [-2.69, 3.2, 8.97], [-4.12, 0.73, 8.97], [-1.25, 0.73, 8.97], [-5.37, 0.0, 9.26], [-2.69, 0.53, 10.01], [-1.8, 2.06, 10.01], [-3.57, 2.06, 10.01], [-5.37, 4.13, 11.31], [-6.26, 2.59, 11.31], [-4.48, 2.59, 11.31], [-5.37, 0.0, 12.15], [-5.37, 1.47, 12.37], [-3.96, 3.92, 12.37], [-6.78, 3.92, 12.37], [-2.69, 0.08, 13.02], [-1.41, 2.29, 13.02], [-3.96, 2.29, 13.02], [-2.69, 1.55, 13.24], [-5.37, 2.07, 14.08], [-4.48, 3.62, 14.08], [-6.26, 3.62, 14.08], [-5.37, 1.03, 15.4], [-3.58, 4.14, 15.4], [-7.17, 4.14, 15.4], [-2.69, 1.55, 16.23], [-2.69, 3.02, 16.46], [-3.96, 0.82, 16.46], [-1.41, 0.82, 16.46], [-5.37, 1.63, 17.1], [-4.1, 3.84, 17.1], [-6.65, 3.84, 17.1], [-5.37, 3.1, 17.33], [-2.69, 3.63, 18.16], [-4.48, 0.51, 18.16], [-0.89, 0.51, 18.16], [-2.69, 2.58, 19.49], [-3.58, 1.04, 19.49], [-1.8, 1.04, 19.49], [-5.38, 3.1, 20.3], [-5.38, 4.57, 20.54], [-6.65, 2.36, 20.54], [-4.1, 2.37, 20.55], [-2.69, 3.18, 21.21], [-4.1, 0.74, 21.2], [-1.28, 0.74, 21.2], [-5.38, -0.0, 21.43], [-2.69, 0.54, 22.24], [-1.81, 2.06, 22.24], [-3.58, 2.06, 22.24], [-5.37, -2.16, 7.36], [-6.19, -3.57, 7.36], [-4.56, 5.73, 7.36], [-8.06, -1.55, 8.1], [-8.06, -0.1, 8.31], [-1.26, 2.38, 8.31], [-6.8, -2.28, 8.32], [-5.37, -1.45, 8.97], [-6.8, -3.92, 8.97], [-3.94, 5.38, 8.97], [-8.06, -4.65, 9.26], [-5.37, 5.19, 10.01], [-4.49, -2.59, 10.01], [-6.25, -2.59, 10.01], [-8.06, -0.52, 11.31], [-0.89, 2.59, 11.31], [-7.17, -2.06, 11.31], [-8.06, 4.65, 12.15], [-8.06, -3.18, 12.37], [-6.65, -0.74, 12.37], [-1.41, 3.92, 12.37], [-5.37, 4.73, 13.02], [-4.1, 6.94, 13.02], [-6.65, -2.37, 13.02], [-5.37, -3.1, 13.24], [-8.06, -2.58, 14.08], [-7.17, -1.04, 14.08], [-0.89, 3.62, 14.08], [-8.06, -3.63, 15.4], [-6.26, -0.51, 15.4], [-1.8, 4.14, 15.4], [-5.37, -3.1, 16.23], [-5.37, -1.63, 16.46], [-6.65, -3.84, 16.46], [-4.1, 5.47, 16.46], [-8.06, -3.02, 17.1], [-6.78, -0.82, 17.1], [-1.27, 3.84, 17.1], [-8.06, -1.55, 17.33], [-5.37, -1.03, 18.16], [-7.17, -4.14, 18.16], [-3.58, 5.17, 18.16], [-5.37, -2.07, 19.49], [-6.26, 5.69, 19.49], [-4.49, 5.69, 19.49], [-0.0, 3.1, 20.3], [-0.0, 4.57, 20.55], [-1.28, 2.37, 20.55], [-6.79, -2.29, 20.54], [-5.37, -1.48, 21.2], [-6.79, -3.92, 21.2], [-3.97, 5.39, 21.21], [-0.0, -0.0, 21.42], [-5.38, 5.19, 22.23], [-4.49, 6.71, 22.24], [-6.25, -2.6, 22.23], [-8.06, 2.49, 7.36], [-0.82, 5.73, 7.36], [-7.25, 1.08, 7.36], [-2.69, -1.55, 8.1], [-2.69, -0.1, 8.31], [-3.94, -2.27, 8.31], [-1.43, 7.03, 8.32], [-0.0, 7.86, 8.97], [-1.43, 5.38, 8.97], [-6.63, 0.73, 8.97], [-2.69, 4.65, 9.26], [-8.06, 0.53, 10.01], [-7.18, 2.06, 10.01], [-0.88, 6.71, 10.01], [-2.69, -0.52, 11.31], [-3.58, -2.06, 11.31], [-1.8, 7.24, 11.31], [-2.69, 4.65, 12.15], [-2.69, 6.12, 12.37], [-1.27, -0.74, 12.37], [-4.1, -0.74, 12.37], [-8.06, 0.08, 13.02], [-6.78, 2.29, 13.02], [-1.27, 6.94, 13.02], [-8.06, 1.55, 13.24], [-2.69, 6.73, 14.08], [-1.8, -1.04, 14.08], [-3.58, -1.04, 14.08], [-2.69, 5.68, 15.4], [-0.89, -0.51, 15.4], [-4.48, -0.51, 15.4], [-8.06, 1.55, 16.23], [-8.06, 3.02, 16.46], [-1.27, 5.47, 16.46], [-6.78, 0.82, 16.46], [-2.69, 6.28, 17.1], [-1.41, 8.49, 17.1], [-3.96, -0.82, 17.1], [-2.69, -1.55, 17.33], [-0.0, 8.28, 18.16], [-1.8, 5.17, 18.16], [-6.26, 0.51, 18.16], [-0.0, 7.23, 19.49], [-0.89, 5.69, 19.49], [-7.17, 1.03, 19.49], [-2.69, -1.55, 20.3], [-2.69, -0.08, 20.54], [-3.96, 7.02, 20.55], [-1.42, 7.02, 20.54], [-0.0, 7.83, 21.2], [-1.41, 5.39, 21.21], [-6.65, 0.74, 21.2], [-2.69, 4.65, 21.43], [-0.0, 5.18, 22.24], [-7.19, 2.06, 22.23], [-0.88, 6.71, 22.23], [-3.28, 2.62, 35.95], [-1.36, 3.28, 33.15], [-3.28, 2.62, 30.41], [-0.85, 3.3, 27.63], [-2.78, 2.61, 25.05], [-5.58, -0.04, 35.95], [-3.66, 0.62, 33.15], [-5.58, -0.04, 30.41], [-3.06, 0.61, 27.6], [-5.21, 0.07, 24.98], [-2.13, -0.7, 35.95], [-8.27, -4.69, 33.15], [-2.13, -0.7, 30.41], [-7.91, -4.57, 25.74], [-2.6, -1.46, 23.55], [-7.88, -2.7, 35.95], [-5.97, -2.04, 33.15], [-7.88, -2.7, 30.41], [-5.75, -1.87, 27.71], [-7.97, -1.64, 23.64], [-4.43, 5.94, 35.95], [-2.51, 6.61, 33.15], [-4.43, 5.94, 30.41], [-2.32, 6.74, 27.63], [-4.63, 5.89, 25.05], [-0.98, 5.28, 35.95], [-7.12, 1.29, 33.15], [-0.98, 5.28, 30.41], [-6.53, 1.66, 27.62], [-0.63, 5.73, 25.15], [-6.73, 3.28, 35.95], [-4.81, 3.95, 33.15], [-6.73, 3.28, 30.41], [-4.34, 3.97, 27.68], [-5.51, 3.1, 23.57]], "largest_force_eV_per_A": 0.055}, "notes_on_the_results": {"warnings": ["The slab of B₆O carries a field, by which its levels are put 0.27 eV higher at the interface than in its middle. The values are less sure for that.", "Alone, the slab of B₆O has states deep in its gap, as a face that isn't fully reconstructed does. Its bare levels, the dipole and the work may therefore be far from a real surface's, and so may the line-up where the crystals hardly bond.", "The joined cell has rearranged, moving an atom of Tl in Tl by 2.0 Å, and another search could end elsewhere.", "In the joined cell, through much of the slab of Tl, some distances between neighbours have changed by about 0.5 Å beyond any strain, so it may no longer have the structure that is named."]}, "run_times": ["structure search with the learned potential PET-MAD and D3 (203 atoms): 487 s on 16 vCPUs (Intel Xeon).", "r²SCAN+rVV10 potentials and edges of a bulk crystal in our DFT code (14 atoms): 4 s on 16 vCPUs (AMD EPYC).", "HSE06 band edges of a bulk crystal in our DFT code (14 atoms): 8 s on 16 vCPUs (Intel Xeon).", "r²SCAN+rVV10 relaxation of a slab in our DFT code, 3 runs (35 to 203 atoms): 55 to 462 s each on 16 vCPUs (Intel Xeon).", "r²SCAN+rVV10 single point of a slab in our DFT code, 3 runs (35 to 203 atoms): 36 to 255 s each on 16 vCPUs (Intel Xeon)."]}